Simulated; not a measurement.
{"series": "Diffusion of P in place of Si, with one Si vacancy, along interfaces of CoSi2 (fluorite)", "what_changes": "the liner or cap", "about": "These values are gathered from the members' own records, and the series may have further members that aren't given here. A pair of members is compared in the methods that have both. The methods disagree on it if two put it in opposite orders, each by more than any stated margin, and it's otherwise too close to tell if one is within that margin. Signs are counted likewise. A percentage is null where the mean size is within the margin. Agreement between methods doesn't show that they're right.", "quantities": [{"quantity": "migration barrier in the easiest direction, in eV", "methods_and_checks": ["r²SCAN forms and saddles in the DFT code, from a learned potential's search, with the other methods as single points on those structures, scaled to their own lattices. They're at 0 K, with one defect in a small periodic cell. Each migration barrier counts from the lowest state in its own cell, so an interface that binds the mover can have a higher one than the crystal and still carry more. A migration barrier leaves out the cost of forming the defect. Antisites weren't sought beside a guest, while one of the host's own defects stands for any small group that was found with that atom less or more. Guests weren't tried inside the liner or cap. This sort missed its lab check, of activation energies along wires' interfaces. Differences between liners or caps were off by 0.39 eV, or 128% of their measured size. Real liners and caps are often amorphous, and ours are crystals. "], "members": [{"member": "coincidence interface of Si-terminated CoSi2(111) with Si-terminated 3C-SiC(111)", "note": "For P in place of Si, with one Si vacancy, at the interface: at its highest point in either direction the two sides have sheared by 0.5 Å, which one defect couldn't do to a wide interface, so that barrier may depend on the cell's width.", "r²SCAN": 2.48, "PBEsol": 2.47, "RPBE": 2.17}, {"member": "coincidence interface of Si-terminated CoSi2(111) with Ta-terminated WC-type TaN(0001)", "r²SCAN": 3.12, "PBEsol": 2.78, "RPBE": 2.6}, {"member": "coincidence interface of Si-terminated CoSi2(111) with β-Si3N4(0001)", "note": "For P in place of Si, with one Si vacancy, at the interface: its route along [-101] passes a form with an atom on another element's site, and such routes weren't sought systematically. This cell is only 7.5 Å wide, so its energies depend on the coverage. ", "r²SCAN": 2.38, "PBEsol": 2.2, "RPBE": 2.03}], "agreement": {"margin": 0.05, "all methods": {"on_each_member's_sign": {"agree": 3, "disagree": 0}, "on_each_pair's_order": {"agree": 3, "disagree": 0}}, "PBEsol against r²SCAN": {"on_each_member's_sign": {"agree": 3, "disagree": 0}, "on_each_pair's_order": {"agree": 3, "disagree": 0}, "mean_difference": -0.177, "mean_absolute_difference_as_percent_of_the_mean_size": 6.6, "mean_absolute_difference_in_changes_between_members_as_percent_of_their_mean_size": 44.6}, "RPBE against r²SCAN": {"on_each_member's_sign": {"agree": 3, "disagree": 0}, "on_each_pair's_order": {"agree": 3, "disagree": 0}, "mean_difference": -0.393, "mean_absolute_difference_as_percent_of_the_mean_size": 14.8, "mean_absolute_difference_in_changes_between_members_as_percent_of_their_mean_size": 28.4}}}, {"quantity": "segregation energy of the lowest state, in eV (negative where it's bound)", "methods_and_checks": [{"for": ["coincidence interface of Si-terminated CoSi2(111) with Si-terminated 3C-SiC(111)", "coincidence interface of Si-terminated CoSi2(111) with Ta-terminated WC-type TaN(0001)"], "about": "r²SCAN forms and saddles in the DFT code, from a learned potential's search, with the other methods as single points on those structures, scaled to their own lattices. They're at 0 K, with one defect in a small periodic cell. Each migration barrier counts from the lowest state in its own cell, so an interface that binds the mover can have a higher one than the crystal and still carry more. A migration barrier leaves out the cost of forming the defect. Antisites weren't sought beside a guest, while one of the host's own defects stands for any small group that was found with that atom less or more. Guests weren't tried inside the liner or cap. This sort missed its lab check, of activation energies along wires' interfaces. Differences between liners or caps were off by 0.39 eV, or 128% of their measured size. Real liners and caps are often amorphous, and ours are crystals. The perfect crystal's energy, from which a segregation energy counts, is corrected to a cell of 324 sites, by r²SCAN's change there, in every method. "}, {"for": ["coincidence interface of Si-terminated CoSi2(111) with β-Si3N4(0001)"], "about": "r²SCAN forms and saddles in the DFT code, from a learned potential's search, with the other methods as single points on those structures, scaled to their own lattices. They're at 0 K, with one defect in a small periodic cell. Each migration barrier counts from the lowest state in its own cell, so an interface that binds the mover can have a higher one than the crystal and still carry more. A migration barrier leaves out the cost of forming the defect. Antisites weren't sought beside a guest, while one of the host's own defects stands for any small group that was found with that atom less or more. Guests weren't tried inside the liner or cap. This sort missed its lab check, of activation energies along wires' interfaces. Differences between liners or caps were off by 0.39 eV, or 128% of their measured size. Real liners and caps are often amorphous, and ours are crystals. "}], "members": [{"member": "coincidence interface of Si-terminated CoSi2(111) with Si-terminated 3C-SiC(111)", "note": "For P in place of Si, with one Si vacancy, at the interface: at its highest point in either direction the two sides have sheared by 0.5 Å, which one defect couldn't do to a wide interface, so that barrier may depend on the cell's width.", "r²SCAN": -1.08, "PBEsol": -1.12, "RPBE": -0.92}, {"member": "coincidence interface of Si-terminated CoSi2(111) with Ta-terminated WC-type TaN(0001)", "r²SCAN": -1.81, "PBEsol": -1.83, "RPBE": -1.51}, {"member": "coincidence interface of Si-terminated CoSi2(111) with β-Si3N4(0001)", "note": "For P in place of Si, with one Si vacancy, at the interface: its route along [-101] passes a form with an atom on another element's site, and such routes weren't sought systematically. This cell is only 7.5 Å wide, so its energies depend on the coverage. ", "r²SCAN": -0.53, "PBEsol": -0.54, "RPBE": -0.44}], "agreement": {"margin": 0.05, "all methods": {"on_each_member's_sign": {"agree": 3, "disagree": 0}, "on_each_pair's_order": {"agree": 3, "disagree": 0}}, "PBEsol against r²SCAN": {"on_each_member's_sign": {"agree": 3, "disagree": 0}, "on_each_pair's_order": {"agree": 3, "disagree": 0}, "mean_difference": -0.0233, "mean_absolute_difference_as_percent_of_the_mean_size": 2.0, "mean_absolute_difference_in_changes_between_members_as_percent_of_their_mean_size": 2.3}, "RPBE against r²SCAN": {"on_each_member's_sign": {"agree": 3, "disagree": 0}, "on_each_pair's_order": {"agree": 3, "disagree": 0}, "mean_difference": 0.183, "mean_absolute_difference_as_percent_of_the_mean_size": 16.1, "mean_absolute_difference_in_changes_between_members_as_percent_of_their_mean_size": 16.4}}}, {"quantity": "migration barrier in the easiest direction less the perfect crystal's, in eV", "methods_and_checks": ["r²SCAN forms and saddles in the DFT code, from a learned potential's search, with the other methods as single points on those structures, scaled to their own lattices. They're at 0 K, with one defect in a small periodic cell. Each migration barrier counts from the lowest state in its own cell, so an interface that binds the mover can have a higher one than the crystal and still carry more. A migration barrier leaves out the cost of forming the defect. Antisites weren't sought beside a guest, while one of the host's own defects stands for any small group that was found with that atom less or more. Guests weren't tried inside the liner or cap. This sort missed its lab check, of activation energies along wires' interfaces. Differences between liners or caps were off by 0.39 eV, or 128% of their measured size. Real liners and caps are often amorphous, and ours are crystals. "], "members": [{"member": "coincidence interface of Si-terminated CoSi2(111) with Si-terminated 3C-SiC(111)", "note": "For P in place of Si, with one Si vacancy, at the interface: at its highest point in either direction the two sides have sheared by 0.5 Å, which one defect couldn't do to a wide interface, so that barrier may depend on the cell's width.", "r²SCAN": 0.48, "PBEsol": 0.59, "RPBE": 0.4}, {"member": "coincidence interface of Si-terminated CoSi2(111) with Ta-terminated WC-type TaN(0001)", "r²SCAN": 1.12, "PBEsol": 0.9, "RPBE": 0.83}, {"member": "coincidence interface of Si-terminated CoSi2(111) with β-Si3N4(0001)", "note": "For P in place of Si, with one Si vacancy, at the interface: its route along [-101] passes a form with an atom on another element's site, and such routes weren't sought systematically. This cell is only 7.5 Å wide, so its energies depend on the coverage. ", "r²SCAN": 0.38, "PBEsol": 0.32, "RPBE": 0.26}], "agreement": {"margin": 0.05, "all methods": {"on_each_member's_sign": {"agree": 3, "disagree": 0}, "on_each_pair's_order": {"agree": 3, "disagree": 0}}, "PBEsol against r²SCAN": {"on_each_member's_sign": {"agree": 3, "disagree": 0}, "on_each_pair's_order": {"agree": 3, "disagree": 0}, "mean_difference": -0.0567, "mean_absolute_difference_as_percent_of_the_mean_size": 19.7, "mean_absolute_difference_in_changes_between_members_as_percent_of_their_mean_size": 44.6}, "RPBE against r²SCAN": {"on_each_member's_sign": {"agree": 3, "disagree": 0}, "on_each_pair's_order": {"agree": 3, "disagree": 0}, "mean_difference": -0.163, "mean_absolute_difference_as_percent_of_the_mean_size": 24.7, "mean_absolute_difference_in_changes_between_members_as_percent_of_their_mean_size": 28.4}}}, {"quantity": "activation energy of that mover's dilute flux in the easiest direction less the perfect crystal's, in eV (with the segregation energy counted)", "methods_and_checks": [{"for": ["coincidence interface of Si-terminated CoSi2(111) with Si-terminated 3C-SiC(111)", "coincidence interface of Si-terminated CoSi2(111) with Ta-terminated WC-type TaN(0001)"], "about": "r²SCAN forms and saddles in the DFT code, from a learned potential's search, with the other methods as single points on those structures, scaled to their own lattices. They're at 0 K, with one defect in a small periodic cell. Each migration barrier counts from the lowest state in its own cell, so an interface that binds the mover can have a higher one than the crystal and still carry more. A migration barrier leaves out the cost of forming the defect. Antisites weren't sought beside a guest, while one of the host's own defects stands for any small group that was found with that atom less or more. Guests weren't tried inside the liner or cap. This sort missed its lab check, of activation energies along wires' interfaces. Differences between liners or caps were off by 0.39 eV, or 128% of their measured size. Real liners and caps are often amorphous, and ours are crystals. The perfect crystal's energy, from which a segregation energy counts, is corrected to a cell of 324 sites, by r²SCAN's change there, in every method. "}, {"for": ["coincidence interface of Si-terminated CoSi2(111) with β-Si3N4(0001)"], "about": "r²SCAN forms and saddles in the DFT code, from a learned potential's search, with the other methods as single points on those structures, scaled to their own lattices. They're at 0 K, with one defect in a small periodic cell. Each migration barrier counts from the lowest state in its own cell, so an interface that binds the mover can have a higher one than the crystal and still carry more. A migration barrier leaves out the cost of forming the defect. Antisites weren't sought beside a guest, while one of the host's own defects stands for any small group that was found with that atom less or more. Guests weren't tried inside the liner or cap. This sort missed its lab check, of activation energies along wires' interfaces. Differences between liners or caps were off by 0.39 eV, or 128% of their measured size. Real liners and caps are often amorphous, and ours are crystals. "}], "members": [{"member": "coincidence interface of Si-terminated CoSi2(111) with Si-terminated 3C-SiC(111)", "note": "For P in place of Si, with one Si vacancy, at the interface: at its highest point in either direction the two sides have sheared by 0.5 Å, which one defect couldn't do to a wide interface, so that barrier may depend on the cell's width.", "r²SCAN": -0.6, "PBEsol": -0.53, "RPBE": -0.52}, {"member": "coincidence interface of Si-terminated CoSi2(111) with Ta-terminated WC-type TaN(0001)", "r²SCAN": -0.7, "PBEsol": -0.93, "RPBE": -0.67}, {"member": "coincidence interface of Si-terminated CoSi2(111) with β-Si3N4(0001)", "note": "For P in place of Si, with one Si vacancy, at the interface: its route along [-101] passes a form with an atom on another element's site, and such routes weren't sought systematically. This cell is only 7.5 Å wide, so its energies depend on the coverage. ", "r²SCAN": -0.15, "PBEsol": -0.22, "RPBE": -0.17}], "agreement": {"margin": 0.05, "all methods": {"on_each_member's_sign": {"agree": 3, "disagree": 0}, "on_each_pair's_order": {"agree": 3, "disagree": 0}}, "PBEsol against r²SCAN": {"on_each_member's_sign": {"agree": 3, "disagree": 0}, "on_each_pair's_order": {"agree": 3, "disagree": 0}, "mean_difference": -0.0767, "mean_absolute_difference_as_percent_of_the_mean_size": 25.5, "mean_absolute_difference_in_changes_between_members_as_percent_of_their_mean_size": 54.5}, "RPBE against r²SCAN": {"on_each_member's_sign": {"agree": 3, "disagree": 0}, "on_each_pair's_order": {"agree": 3, "disagree": 0}, "mean_difference": 0.03, "mean_absolute_difference_as_percent_of_the_mean_size": 9.0, "mean_absolute_difference_in_changes_between_members_as_percent_of_their_mean_size": 18.2}}}]}